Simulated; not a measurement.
{"formula": "Ac3Re2O10", "space_group": "C2/m", "property": "Bader charges", "method": {"name": "r²SCAN, with Bader's analysis of the density", "program": "our DFT code", "known_error": "In our tests on over 100 crystals, our DFT code's and VASP's mean charges of an element differed by 0.01 e in the median, and by about 0.3 e at most, in perchlorates, where our DFT code's match a calculation with all the electrons."}, "notes": ["Sites are numbered by element in the order of the structure's list, and are given only where an element's atoms differ by 0.05 e or more.", "A Bader charge is not an oxidation state: in a salt it's usually smaller, and in an alloy it also counts how the atoms share the space.", "Our own script averages the atoms' charges, and gives any maximum of the density on a bond between two like atoms of a non-metal or metalloid to those atoms.", "The values leave out spin–orbit coupling.", "The remaining notes are on the crystal's structure and ground state.", "r²SCAN can choose the wrong magnetic order, or give one to a crystal that really has none."], "caution": "The crystal's structure or ground state is in some doubt; see the notes after the results.", "structure": {"cell": {"a": 8.1, "b": 8.084, "c": 7.252, "beta": 116.04}, "sites": [["Ac", "2a", 0, 0, 0], ["Ac", "4h", 0, 0.2579, 0.5], ["Re", "4i", 0.3658, 0, 0.8266], ["O", "4i", 0.1014, 0, 0.7226], ["O", "4i", 0.3223, 0, 0.5314], ["O", "4i", 0.3604, 0, 0.0976], ["O", "8j", 0.1345, 0.2706, 0.2092]], "relaxed_in": "r²SCAN", "starting_structure": "a guess, made by putting other elements into another crystal's structure, and relaxing or resizing it with learned potentials"}, "values": {"mean_charges_e": {"Ac": 2.36, "Re": 2.58, "O": -1.22}, "charges_of_unlike_sites_e": {"Ac1": 2.4, "Ac2": 2.33, "O1": -1.28, "O2": -1.3, "O3": -1.15, "O4": -1.19}, "mean_basin_volumes_Å3": {"Ac": 20.8, "Re": 9.5, "O": 13.2}}, "ground_state": {"method": "r²SCAN", "program": "our DFT code", "energy_above_hull_meV_per_atom": 0, "magnetic_order": "antiferromagnetic"}, "notes_on_the_results": {"notes": ["The remaining notes are on the crystal's structure and ground state.", "In r²SCAN, a gap as narrow as this crystal's is often half the real one, or less."]}, "run_times": {"this_property": ["Our DFT code, r²SCAN single point with Bader charges (30 atoms, 96 k-points, spin-polarised): 2.1 min on 16 vCPUs (Intel Xeon)."]}}